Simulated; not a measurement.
{"subject": "Segregation of In to the Σ9 (221)[1-10] symmetric tilt boundary of Cu (fcc)", "series": ["Guests at the Σ9 (221)[1-10] symmetric tilt boundary of Cu (fcc), in which the guest changes", "In at the grain boundaries of Cu (fcc), in which the boundary changes", "In at the Σ9 (221)[1-10] symmetric tilt boundary of fcc metals, in which the host changes"], "method": "Plane-wave PAW r²SCAN, at a cutoff of 450 eV, with no spin–orbit coupling, zero-point energy or entropy. The periodic cell has 160 sites and one guest for every 0.77 nm² of the boundary, 9.1 Å from its images. Its size is fixed, and its second boundary, whose atoms are held, is 12.2 Å away. The learned potential PET-MAD proposed forms at the boundary from 21 starts. r²SCAN relaxed 6 of those forms, mostly the likeliest to be lowest. The perfect crystal, in a cell of 108 sites, was searched likewise. The starts had the guest both on sites and in holes, and an atom that it replaces goes to the perfect crystal. A guest beside a vacancy wasn't tried, and a large one may lie lower there. Relaxations ran to 0.015 eV/Å, looser than the program's default, on 5 k-points with a Gaussian smearing of 0.25 eV. Each energy is a single point on 31 k-points, at a smearing of 0.15 eV, with a search for lower electronic states, extrapolated to no smearing. In those the program solves a few k-points and interpolates to the rest, which isn't its default, and the search's trials take a coarser mesh. The other cells' meshes are about as dense. The other methods are such single points on r²SCAN's lowest structures, scaled to their own volume of Cu: PBEsol (360 eV, lengths × 0.9964) and RPBE (360 eV, lengths × 1.0269). Neighbours are an element's atoms up to 1.25 times as far as its nearest. A segregation energy is a form's energy less that of the guest's lowest form in the perfect crystal, so a negative one means that the boundary binds it. Whether the guest would dissolve or precipitate isn't tested.", "known_errors": "In our tests on 14 cases in metals, twice the area moved the lowest segregation energy by 0.04 eV on average (6% of the mean size, and at most 0.20 eV), and the change in the work of separation by 0.05 eV on average (5% of the mean size, and at most 0.39 eV). Harder searches on other potentials found a form over 0.05 eV lower, in the bulk or at the boundary, in none of 40 random cases, and on the faces in 1 of 40.", "lab_check": "This sort missed its lab check, of segregation energies in metals. Differences between guests' enthalpies in one metal were off by 0.43 eV, or 139% of their measured size. The median of three of our higher-energy boundaries stood for a polycrystal. Ours is the lowest site's energy at 0 K, while a measurement is made hot, and averages over many sites.", "clean_boundary": {"method": "r²SCAN", "crystal": "fcc", "sigma": 9, "disorientation_deg": 38.94, "energy_J_m2": 0.876, "excess_volume_A": 0.25, "work_of_separation_J_m2": 2.66, "roomiest_hole_radius_A": 1.96, "roomiest_hole_radius_in_the_bulk_A": 1.79, "repeat_in_coincidence_cells": 1, "found_by": "A search of 1,177 trials on interatomic potentials, ranked by the learned PET-MAD, varied the grains' slide, the boundary's number of atoms and its repeat, at the crystal's composition. r²SCAN relaxed the lowest candidates, and this is the lowest of those that ended soundly, or the simplest that ties with it."}, "in_the_perfect_crystal": [{"form": "in place of Cu", "r²SCAN": {"site_without_the_guest": {"neighbours": "12 Cu at a mean 2.53 Å", "Voronoi_volume_A3": 11.4}, "guest_to_neighbours_A": {"Cu": [2.61, 2.62, 2.62, 2.62, 2.62, 2.62, 2.62, 2.62, 2.62, 2.62, 2.62, 2.62]}, "guest_Voronoi_volume_A3": 12.6, "largest_move_of_the_host_A": 0.09, "guest_Bader_charge_e": 0.42}}], "at_the_boundary": [{"form": "in place of Cu, 1.1 Å from the plane (the roomiest site)", "such_places_per_nm2": 10.43, "r²SCAN": {"site_without_the_guest": {"neighbours": "10 Cu at a mean 2.50 Å", "Voronoi_volume_A3": 12.4}, "guest_off_that_site_A": 0.33, "guest_to_neighbours_A": {"Cu": [2.46, 2.56, 2.57, 2.63, 2.63, 2.72, 2.72, 2.76, 2.77, 2.8, 2.83]}, "guest_Voronoi_volume_A3": 14.2, "largest_move_of_the_host_A": 0.28, "guest_Bader_charge_e": 0.49, "segregation_energy_eV": -0.33}}, {"form": "in place of Cu, 1.6 Å from the plane", "such_places_per_nm2": 10.43, "r²SCAN": {"site_without_the_guest": {"neighbours": "12 Cu at a mean 2.58 Å", "Voronoi_volume_A3": 12.1}, "guest_to_neighbours_A": {"Cu": [2.56, 2.56, 2.57, 2.58, 2.61, 2.61, 2.71, 2.72, 2.72, 2.75, 2.75, 2.91]}, "guest_Voronoi_volume_A3": 13.7, "largest_move_of_the_host_A": 0.19, "guest_Bader_charge_e": 0.43, "segregation_energy_eV": -0.31}}, {"form": "in place of Cu, 2.2 Å from the plane", "such_places_per_nm2": 10.43, "r²SCAN": {"site_without_the_guest": {"neighbours": "11 Cu at a mean 2.52 Å", "Voronoi_volume_A3": 12.0}, "guest_to_neighbours_A": {"Cu": [2.55, 2.55, 2.55, 2.56, 2.6, 2.6, 2.66, 2.67, 2.67, 2.67, 2.75]}, "guest_Voronoi_volume_A3": 13.4, "largest_move_of_the_host_A": 0.2, "guest_Bader_charge_e": 0.42, "segregation_energy_eV": -0.14}}, {"form": "in place of Cu, 0.5 Å from the plane", "such_places_per_nm2": 10.43, "r²SCAN": {"site_without_the_guest": {"neighbours": "10 Cu at a mean 2.47 Å", "Voronoi_volume_A3": 11.7}, "guest_to_neighbours_A": {"Cu": [2.49, 2.58, 2.58, 2.58, 2.59, 2.61, 2.61, 2.61, 2.62, 2.62]}, "guest_Voronoi_volume_A3": 13.7, "largest_move_of_the_host_A": 0.21, "guest_Bader_charge_e": 0.39, "segregation_energy_eV": -0.12}}, {"form": "in place of Cu, 3.4 Å from the plane", "such_places_per_nm2": 10.43, "r²SCAN": {"site_without_the_guest": {"neighbours": "12 Cu at a mean 2.54 Å", "Voronoi_volume_A3": 11.5}, "guest_to_neighbours_A": {"Cu": [2.6, 2.6, 2.61, 2.61, 2.61, 2.61, 2.64, 2.65, 2.65, 2.68, 2.68, 2.69]}, "guest_Voronoi_volume_A3": 12.9, "largest_move_of_the_host_A": 0.23, "guest_Bader_charge_e": 0.43, "segregation_energy_eV": -0.04}}, {"form": "in place of Cu, 2.9 Å from the plane (the tightest site)", "such_places_per_nm2": 10.43, "r²SCAN": {"site_without_the_guest": {"neighbours": "12 Cu at a mean 2.52 Å", "Voronoi_volume_A3": 11.3}, "guest_to_neighbours_A": {"Cu": [2.54, 2.6, 2.6, 2.6, 2.61, 2.61, 2.62, 2.62, 2.65, 2.65, 2.65, 2.66]}, "guest_Voronoi_volume_A3": 12.7, "largest_move_of_the_host_A": 0.22, "guest_Bader_charge_e": 0.43, "segregation_energy_eV": 0.11}}], "lowest_form": {"segregation_energy_eV": {"r²SCAN": -0.33, "PBEsol": -0.36, "RPBE": -0.27}, "agreement": "The methods agree on the sign. In r²SCAN, PBEsol and RPBE the boundary binds the guest. They span 0.09 eV, or 25% of the largest."}, "cohesion": {"method": "The cell is parted at the weakest cut that was found for the clean boundary (others may be as weak) by 13 Å of vacuum, with a dipole correction, and relaxed. The change in the work of separation is the guest's energy on the faces less that in its lowest form at the boundary (Rice and Wang's measure), so a positive one strengthens it and a negative one embrittles it. This is ideal brittle parting, with no plasticity, and it matters only as far as the guest gathers there. r²SCAN relaxed 4 of the potential's forms on the faces.", "lab_check": "This sort passed its lab check, of the sign of a guest's effect on cohesion in metals. Most of those measurements are loose, and the size of the change is unchecked.", "with_the_guest_in_its_lowest_form_on_or_just_under_either_face": {"form": "in place of Cu, 0.5 Å beyond the outermost plane of a face", "r²SCAN": {"site_without_the_guest": {"neighbours": "7 Cu at a mean 2.48 Å"}, "guest_off_that_site_A": 0.49, "guest_to_neighbours_A": {"Cu": [2.63, 2.63, 2.73, 2.73, 2.74, 2.74, 2.9]}, "largest_move_of_the_host_A": 0.07, "guest_Bader_charge_e": 0.31, "change_in_work_function_eV": -0.01, "segregation_energy_eV": -1.28}, "change_in_work_of_separation_eV_per_guest": {"r²SCAN": -0.95, "PBEsol": -0.9, "RPBE": -0.78}, "at_this_coverage": {"r²SCAN": {"J_m2": -0.2, "percent_of_the_clean_work": -7.5}}, "agreement": "The methods agree on the sign. In r²SCAN, PBEsol and RPBE it lowers the work of separation of the boundary. They span 0.17 eV, or 18% of the largest."}, "with_the_guest_left_where_that_cut_finds_it": {"form": "in place of Cu, 0.2 Å beyond the outermost plane of a face", "r²SCAN": {"site_without_the_guest": {"neighbours": "9 Cu at a mean 2.51 Å"}, "guest_off_that_site_A": 0.76, "guest_to_neighbours_A": {"Cu": [2.64, 2.64, 2.65, 2.65, 2.67, 2.67, 3.11, 3.16, 3.16]}, "largest_move_of_the_host_A": 0.07, "guest_Bader_charge_e": 0.34, "change_in_work_function_eV": -0.07, "segregation_energy_eV": -1.19}, "change_in_work_of_separation_eV_per_guest": {"r²SCAN": -0.85, "PBEsol": -0.79, "RPBE": -0.71}, "at_this_coverage": {"r²SCAN": {"J_m2": -0.18, "percent_of_the_clean_work": -6.7}}, "agreement": "The methods agree on the sign. In r²SCAN, PBEsol and RPBE it lowers the work of this parting, which isn't the easiest. They span 0.14 eV, or 16% of the largest."}}, "structure": {"about": "The lowest form at the boundary, relaxed in r²SCAN, in Å, from the guest outwards. The boundary is normal to z.", "cell": [[5.057, 7.585, 0.0], [-5.057, 7.585, 0.0], [0.0, 0.0, 24.346]], "atoms": "In 0.00 0.00 0.00; Cu -0.02 -2.07 1.32; Cu 1.34 2.18 0.17; Cu -1.35 2.18 0.17; Cu 2.62 -0.03 -0.30; Cu -2.62 -0.03 -0.31; Cu 1.27 -2.24 -0.86; Cu -1.29 -2.24 -0.86; Cu 1.27 1.20 -2.13; Cu -1.29 1.20 -2.13; Cu -0.01 1.59 2.30; Cu -0.01 -0.93 -2.67; Cu 1.22 -0.54 2.93; Cu -1.26 -0.54 2.93; Cu 2.49 -1.84 1.26; Cu -2.53 -1.84 1.26; Cu -0.01 3.32 -1.55; Cu 2.50 1.51 2.27; Cu -2.53 1.51 2.27; Cu 2.52 -0.94 -2.66; Cu -2.55 -0.94 -2.66; Cu 1.23 3.77 1.86; Cu -1.26 3.77 1.87; Cu 2.54 3.33 -1.57; Cu -2.56 3.33 -1.57; Cu -0.02 -2.67 3.64; Cu 3.79 1.20 -2.16; Cu -0.01 -4.26 -1.55; Cu -3.81 1.20 -2.16; Cu 1.30 -3.95 1.87; Cu -1.34 -3.95 1.87; Cu -0.02 2.46 -3.91; Cu 1.25 -3.01 -3.31; Cu -1.27 -3.01 -3.31; Cu 1.25 0.33 -4.47; Cu -1.29 0.33 -4.47; Cu -0.02 0.73 4.72; Cu 3.76 -0.53 2.95; Cu -3.80 -0.53 2.95; Cu 2.49 -2.62 3.62; Cu -2.54 -2.62 3.62; Cu 1.25 2.82 4.14; Cu -1.29 2.82 4.14; Cu 2.51 2.46 -3.92; Cu -2.55 2.46 -3.92; Cu -0.02 -1.76 -5.07; Cu 2.50 0.71 4.72; Cu -2.54 0.71 4.72; Cu 1.25 5.35 -0.84; Cu -1.27 5.35 -0.84; Cu 1.23 -1.36 5.37; Cu 1.23 -5.54 0.15; Cu -1.24 -5.54 0.15; Cu -1.28 -1.36 5.37; Cu 1.25 4.56 -3.29; Cu -1.28 4.56 -3.29; Cu 3.77 0.33 -4.48; Cu -3.81 0.33 -4.48; Cu 2.51 -1.77 -5.07; Cu -0.02 5.79 1.27; Cu -2.55 -1.77 -5.07; Cu -0.02 4.98 3.63; Cu -0.02 -5.12 -3.92; Cu -0.03 1.61 -6.26; Cu 1.24 -4.80 4.15; Cu -1.29 -4.80 4.15; Cu -0.01 -6.08 2.27; Cu 3.76 -1.36 5.37; Cu -3.81 -1.36 5.37; Cu -0.03 -3.50 5.95; Cu 1.24 3.72 -5.69; Cu 1.24 1.99 6.51; Cu -1.29 3.72 -5.69; Cu -1.29 1.99 6.51; Cu 2.50 1.61 -6.27; Cu -2.55 1.61 -6.27; Cu 1.24 -0.51 -6.84; Cu -1.29 -0.51 -6.84; Cu 1.24 -3.86 -5.69; Cu -1.29 -3.86 -5.69; Cu -0.03 -0.09 7.14; Cu -0.01 6.64 -2.66; Cu -0.03 4.10 5.94; Cu 2.50 -3.49 5.94; Cu -2.55 -3.49 5.94; Cu 0.00 7.54 -0.33; Cu 2.50 -0.10 7.14; Cu -2.55 -0.10 7.14; Cu -0.02 5.82 -5.06; Cu 3.77 -0.51 -6.84; Cu -3.82 -0.51 -6.84; Cu -0.03 -2.60 -7.47; Cu 1.23 -2.20 7.72; Cu -1.29 -2.20 7.72; Cu 2.50 -2.60 -7.47; Cu -2.56 -2.60 -7.47; Cu -0.02 -6.88 4.72; Cu -0.03 0.75 -8.59; Cu 1.23 2.88 -8.07; Cu -0.03 -5.97 -6.27; Cu -1.30 2.89 -8.07; Cu 1.24 -5.61 6.52; Cu -1.29 -5.61 6.52; Cu -0.03 3.26 8.29; Cu -0.03 4.98 -7.47; Cu 2.50 0.75 -8.59; Cu -2.56 0.75 -8.59; Cu 1.23 1.17 8.92; Cu -1.30 1.17 8.92; Cu 2.50 3.26 8.29; Cu -2.56 3.26 8.29; Cu -0.03 -4.33 8.29; Cu 1.23 -1.37 -9.24; Cu 1.23 -4.70 -8.07; Cu -1.30 -4.70 -8.07; Cu -1.30 -1.37 -9.24; Cu 1.24 5.38 7.72; Cu -1.30 5.38 7.72; Cu -0.03 -0.92 9.52; Cu 3.76 1.17 8.92; Cu -3.83 1.17 8.92; Cu 2.49 -0.92 9.52; Cu -2.56 -0.92 9.52; Cu 3.75 -1.37 -9.24; Cu -3.83 -1.37 -9.24; Cu -0.03 7.49 7.14; Cu -0.04 -3.43 -9.89; Cu 1.23 -3.05 10.05; Cu -1.30 -3.05 10.05; Cu 1.22 1.99 -10.40; Cu -1.31 1.99 -10.40; Cu -0.04 4.16 -9.89; Cu 2.49 -3.43 -9.89; Cu -2.57 -3.43 -9.89; Cu -0.04 -0.06 -10.90; Cu -0.04 2.42 10.69; Cu -0.03 -6.84 -8.59; Cu 1.23 4.53 10.05; Cu -1.30 4.53 10.05; Cu 2.49 -0.06 -10.90; Cu -2.57 -0.06 -10.90; Cu 2.49 2.42 10.69; Cu -2.57 2.42 10.69; Cu 1.22 0.37 11.34; Cu -1.31 0.37 11.34; Cu -0.04 6.66 9.52; Cu 1.22 -5.60 -10.40; Cu -0.04 -5.17 10.69; Cu -1.31 -5.60 -10.40; Cu 3.75 0.37 11.34; Cu -3.83 0.37 11.34; Cu -0.04 -1.80 11.85; Cu 5.01 -0.06 -10.90; Cu 2.49 -1.81 11.85; Cu -2.57 -1.80 11.85; Cu 1.22 3.73 -11.99; Cu -1.31 3.73 -11.99; Cu 1.22 -3.85 -11.99; Cu -1.31 -3.85 -11.99; Cu -0.04 5.78 11.85"}, "run_times": ["relaxations with the learned potential PET-MAD, which propose the guest's sites, 3 runs (108 to 160 atoms): 158 to 503 s each on 16 vCPUs (AMD EPYC).", "r²SCAN relaxation, 5 runs (108 to 160 atoms): 95 to 339 s each on 8 vCPUs (AMD EPYC, Intel Xeon).", "r²SCAN single point, with a search for lower electronic states, in the DFT code, 8 runs (108 to 160 atoms): 354 to 1,571 s each on 16 vCPUs (AMD EPYC, Intel Xeon).", "PBEsol stresses of the perfect crystal, for its lattice, in the DFT code (1 atoms): 4 s on 16 vCPUs (AMD EPYC).", "PBEsol single point, with a search for lower electronic states, in the DFT code, 2 runs (108 atoms): 319 to 676 s each on 8 vCPUs (AMD EPYC, Intel Xeon).", "RPBE stresses of the perfect crystal, for its lattice, in the DFT code (1 atoms): 5 s on 16 vCPUs (AMD EPYC).", "RPBE single point, with a search for lower electronic states, in the DFT code, 2 runs (108 atoms): 466 to 721 s each on 8 vCPUs (AMD EPYC, Intel Xeon).", "r²SCAN relaxation, 10 runs (160 atoms): 110 to 715 s each on 16 vCPUs (AMD EPYC, AMD EPYC 9755, Intel Xeon).", "r²SCAN single point, with a search for lower electronic states, in the DFT code, 2 runs (160 atoms): 53 to 70 s each on one H200.", "PBEsol single point, with a search for lower electronic states, in the DFT code, 3 runs (160 atoms): 25 to 32 s each on one H100.", "PBEsol single point, with a search for lower electronic states, in the DFT code, 2 runs (160 atoms): 25 to 33 s each on one H200.", "RPBE single point, with a search for lower electronic states, in the DFT code, 3 runs (160 atoms): 28 to 40 s each on one H100.", "RPBE single point, with a search for lower electronic states, in the DFT code, 2 runs (160 atoms): 28 to 38 s each on one H200.", "r²SCAN relaxation (160 atoms): 14 s on one H200.", "r²SCAN relaxation, 2 runs (160 to 161 atoms): 13 to 15 s each on one H100.", "r²SCAN single point, with a search for lower electronic states, in the DFT code, 3 runs (160 atoms): 72 to 85 s each on one H100."]}